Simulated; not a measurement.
{"formula": "SnIrS", "space_group": "P2_1/c", "property": "Seebeck coefficient against doping and temperature", "of": {"carriers": "electrons"}, "method": {"name": "Boltzmann equation at a constant relaxation time, on r²SCAN's bands with spin–orbit coupling", "program": "The DFT code and BoltzTraP2 26.3.1", "known_error": "In our tests on 18 doped crystals with gaps under 1 eV in r²SCAN, it missed 76 measured coefficients by 24 μV/K in the median, and nine in ten by under 100."}, "notes": ["BoltzTraP2 interpolated the bands from 448 k-points that symmetry leaves distinct, and misses further points near the edges by about 1 meV.", "The undoped values hang on the gap, and the coefficient above all on the assumption that electrons and holes have the same relaxation time. At 300 K they hold only for a perfect crystal, since a real one's defects can outnumber so few carriers.", "Each mass is that of one parabolic band with as many electrons and the same conductivity or Seebeck coefficient. Those are of the electrons alone, and count the undoped crystal's own among them.", "The values without an axis are for grains of all orientations side by side. In so low a symmetry the axes are the conductivity's principal ones, which are found anew at each doping and temperature.", "While one sign of carrier conducts, the coefficient depends on how the relaxation time changes with energy, and not on its length. The second set of values has scattering in proportion to the density of states, which in doped crystals missed measurements by more, nearly always falling short, and sometimes had the wrong sign.", "The highest power factor is sought among the dopings of 10¹⁷ to 10²¹ per cm³ that give the coefficient the carriers' own sign, and leave the Fermi level within 0.5 eV of the gap.", "Doping only moves the Fermi level in the static crystal's bands, which is crude at 10²¹ per cm³. Phonon drag and polarons are left out, and whether the crystal can be so doped or so heated isn't calculated."], "caution": "Some of these results are doubtful; see the notes after them.", "values": {"net_doping_per_cm3": [1e+18, 1e+19, 1e+20, 1e+21], "seebeck_coefficient_microvolt_per_K": {"300 K": [-502, -317, -167, -61], "600 K": [-1, -354, -261, -111], "900 K": [49, -41, -286, -147]}, "seebeck_coefficient_with_scattering_by_density_of_states_microvolt_per_K": {"300 K": [-369, -186, -69, -10], "600 K": [230, -95, -148, -46], "900 K": [192, 173, -98, -77]}, "seebeck_coefficient_by_axis_microvolt_per_K": {"best conducting": {"300 K": [-498, -312, -159, -50], "600 K": [213, -386, -247, -97], "900 K": [186, 121, -288, -135]}, "second": {"300 K": [-492, -307, -168, -63], "600 K": [-177, -338, -264, -114], "900 K": [-89, -173, -276, -150]}, "third": {"300 K": [-536, -354, -186, -80], "600 K": [-210, -307, -290, -131], "900 K": [-129, -208, -295, -161]}}, "conductivity_over_relaxation_time_1e18_per_ohm_m_s": {"300 K": [0.042, 0.41, 3.6, 28], "600 K": [0.22, 0.38, 3.1, 26], "900 K": [1.2, 1.2, 2.9, 23]}, "conductivity_over_relaxation_time_by_axis_1e18_per_ohm_m_s": {"best conducting": {"300 K": [0.068, 0.65, 5.7, 37], "600 K": [0.31, 0.54, 4.6, 33], "900 K": [1.9, 1.6, 3.8, 29]}, "second": {"300 K": [0.041, 0.39, 3.3, 27], "600 K": [0.23, 0.36, 3.0, 25], "900 K": [1.1, 1.2, 2.8, 23]}, "third": {"300 K": [0.019, 0.19, 1.9, 19], "600 K": [0.12, 0.25, 1.9, 19], "900 K": [0.6, 0.66, 2.0, 18]}}, "undoped_seebeck_coefficient_microvolt_per_K": {"300 K": 123, "600 K": 78, "900 K": 58}, "undoped_seebeck_coefficient_with_scattering_by_density_of_states_microvolt_per_K": {"300 K": 335, "600 K": 254, "900 K": 193}, "undoped_seebeck_coefficient_by_axis_microvolt_per_K": {"best conducting": {"300 K": 490, "600 K": 262, "900 K": 191}, "second": {"300 K": -180, "600 K": -99, "900 K": -79}, "third": {"300 K": -202, "600 K": -140, "900 K": -119}}, "undoped_conductivity_over_relaxation_time_1e18_per_ohm_m_s": {"300 K": 0.0035, "600 K": 0.23, "900 K": 1.2}, "undoped_conductivity_over_relaxation_time_by_axis_1e18_per_ohm_m_s": {"best conducting": {"300 K": 0.0048, "600 K": 0.35, "900 K": 1.9}, "second": {"300 K": 0.0036, "600 K": 0.22, "900 K": 1.1}, "third": {"300 K": 0.002, "600 K": 0.12, "900 K": 0.6}}, "undoped_carriers_of_each_sign_per_cm3": {"300 K": 3e+16, "600 K": 2.4e+18, "900 K": 1.5e+19}, "fermi_level_above_the_conduction_band_bottom_eV": {"300 K": [-0.07, -0.01, 0.06, 0.21], "600 K": [-0.18, -0.11, 0.01, 0.19], "900 K": [-0.21, -0.19, -0.06, 0.16]}, "conductivity_mass_in_electron_masses": {"300 K": [0.67, 0.69, 0.78, 1.0], "600 K": [0.86, 0.86, 0.9, 1.1], "900 K": [1.0, 1.0, 1.0, 1.2]}, "seebeck_mass_in_electron_masses": {"300 K": [1.1, 1.2, 1.5, 2.1], "600 K": [1.6, 1.6, 1.7, 2.0], "900 K": [1.8, 1.8, 1.9, 2.0]}, "highest_power_factor_over_relaxation_time_1e10_W_per_m_K2_s": {"300 K": 11, "600 K": 32, "900 K": 50}, "doping_at_that_power_factor_per_cm3": {"300 K": 2e+20, "600 K": 7e+20, "900 K": 9e+20}, "seebeck_coefficient_at_that_power_factor_microvolt_per_K": {"300 K": -118, "600 K": -132, "900 K": -154}, "gap_of_these_bands_eV": 0.31}, "structure": {"cell": {"a": 6.211, "b": 6.248, "c": 6.449, "beta": 114.25}, "sites": [["Sn", "4e", 0.1676, 0.1368, 0.3192], ["Ir", "4e", 0.2527, 0.5135, 0.2148], ["S", "4e", 0.3457, 0.6226, 0.6179]], "relaxed_in": "r²SCAN", "starting_structure": "a guess, made by putting other elements into a known structure and scaling its cell"}, "ground_state": {"method": "r²SCAN", "program": "dft", "energy_above_hull_meV_per_atom": 110, "magnetic_order": "none"}, "notes_on_the_results": {"notes": ["The undoped crystal's own electrons and holes change the coefficient by 10 μV/K or more up to 10¹⁹ per cm³ at 600 K and up to 10²⁰ at 900 K, and the second set's often at heavier doping and lower temperature too. Those values, of which some even have their sign reversed, hang on the gap, and on giving electrons and holes the same relaxation time. r²SCAN usually makes a gap too narrow. HSE06 gives these bands a gap of 0.70 eV.", "The bands have a gap of 0.31 eV, against a gap of 0.35 eV without spin–orbit coupling.", "Within 0.3 eV of their bottom, the conduction bands have minima at the zone-boundary point k = (0, 0.5, 0.5) (one valley), at the zone-boundary point k = (0, 0.5, 0.5) (one valley, 0.15 eV higher) and at Γ (one valley, 0.19 eV higher). Here k is in the reciprocal axes of the conventional cell. Valleys with a barrier of under 15 meV between them count as one.", "The remaining notes are on the crystal's structure and ground state.", "The crystal lies 110 meV per atom above another structure of this formula, one from our own calculations in space group P2_1/c too but with its atoms arranged differently.", "In r²SCAN, a gap as narrow as this crystal's is often half the real one, or less."]}, "run_times": {"this_property": ["r²SCAN+SOC single point with band energies, 3 runs (12 atoms, 96 k-points): from 24 s (bands at 60 k-points) to 70 s (bands at 225 k-points) on 16 vCPUs (AMD EPYC), summing to 2.6 min.", "BoltzTraP2, band interpolation and Boltzmann transport (12 atoms, 8 bands, 448 irreducible k-points): 5 s on 4 vCPUs (Intel Xeon).", "BoltzTraP2, band interpolation and search for valleys (12 atoms, 8 bands, 448 irreducible k-points): 4 s on 4 vCPUs (Intel Xeon).", "Together these used 43 vCPU-minutes."]}}